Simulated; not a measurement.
{"property": "the segregation of a surface solute to a step, and its effect on the step's energy", "crystal": "fcc Cu", "terrace": "(111)", "step": "the A step (close-packed, with a square microfacet)", "guest": "Bi", "series": ["Solutes at the A step (close-packed, with a square microfacet) on Cu(111), by the guest", "Bi as a solute at steps, by the surface and its step"], "method": "Plane-wave PAW DFT in VASP 6.6.1, in r²SCAN+rVV10, PBEsol and RPBE, with the datasets Cu and Bi_d (made for PBE), a cutoff of 400 eV and 0.3 eV of first-order Methfessel–Paxton smearing, from which the energies are extrapolated to none. In rVV10, b is 11.95. PBEsol relaxed the atoms, keeping their symmetry, until no force passed 0.020 eV/Å, with rough real-space projectors and 8 k-points in the whole zone. Each method's energy is a single point on that structure, stretched to the method's own bulk lattice, on 21 k-points in PBEsol and as dense a mesh in the others. The runs have no spin. There is no spin–orbit, zero-point or thermal term. No reconstruction was tried, though some real faces and edges have one. The slab is a (557) vicinal face of 84 atoms, about 5 layers thick with its lowest 42 atoms held, whose terraces are 12.4 Å wide. It has one guest in each 7.6 Å along the steps. All sites share that cell and k-mesh, and the single points have a dipole correction.", "definitions": "The guest took the place of one Cu atom in the top layer: in the terrace's middle, in the step's edge, or in its foot, which is the lower terrace's first bare row. It was also added against the step, where the next row would begin, and in each sort of hollow in the terrace's middle. Those slabs have one more Cu atom, which is counted at the bulk metal's energy, as if it came from a kink. Deeper sites, kinks and pairs of guests weren't tried, and any of them may lie lower. The binding is the lowest energy in the terrace's middle less the lowest at the step, so a positive one means that the guest gathers at steps. The ratio of occupancies is the Boltzmann factor of that alone, for dilute guests in equilibrium. The change in the step's energy is for moving one guest from the terraces to each 7.6 Å of step. Distances are PBEsol's, with the edge and the terrace's plane taken at the unrelaxed sites, and neighbours' coordinates are along the step, across it towards the lower terrace, and up from the terrace. A change in the work function is from the clean slab's, is converged only to about 0.04 eV, and is left out where a run's density hadn't settled enough for that.", "known_errors": "This method missed our check against 30 observations of whether a guest gathers at steps, which asked it to beat always guessing steps. The sign of r²SCAN+rVV10's binding was right in 27 of the 29 that it was run on, and PBEsol's and RPBE's in 28 of 30, exactly as many as by that guess. Every wrong sign was that of a binding within about 0.06 eV of zero, and r²SCAN+rVV10's for Fe in Pt compared unlike magnetic states. The test is weak: only two of the observed guests stay on terraces, several were seen as rows and not as single atoms, and it doesn't test the binding's size. Those counts are for our usual k-mesh. On a denser one, r²SCAN+rVV10's binding of S on Cu(100) goes from just under zero to 0.02 eV, which makes that sign wrong too. The cell's size is the largest numerical error that we found. In PBEsol tests of guests on Cu, Mo and Ru, terraces about 1.5 times as wide moved the binding by 0.01 to 0.12 eV, which is 5 to 40% of those over 0.1 eV. From five to seven layers, that of Cu in Mo ranged from 0.30 to 0.35 eV. From five to eight, that of In in Cu fell from 0.13 to 0.09 eV, though on a denser k-mesh only from 0.11 to 0.10. Denser meshes moved four guests' bindings by at most 0.02 eV (17%), but that of S on a thinner slab of Cu(100) from 0.03 to 0.06 eV. For 40 guests on Cu and Ag that we chose for their sensitivity to the mesh, one 1.4 times as dense each way as our usual one moved the bindings by a median of 0.03 eV and by at most 0.05 eV, and those over 0.1 eV by 4 to 30%. On Al, a mesh 1.7 times as dense each way as our usual one moved them by up to 0.05 eV, which took that of Ag from 0.25 to 0.20 eV (20%). Relaxing in each method moved those of In and O on Cu, which have no spin, by under 0.01 eV (5%). In r²SCAN+rVV10 it lowered that of Mo in Cu, whose moment differs between methods, by 0.03 eV (19%). Randomly moved starts found no lower site in four cases.", "binding_to_the_step_eV": {"r²SCAN+rVV10": 0.49, "PBEsol": 0.47, "RPBE": 0.41}, "energies_relative_to_that_in_the_terrace_eV": {"in the edge": {"r²SCAN+rVV10": -0.49, "PBEsol": -0.47, "RPBE": -0.41}, "in the foot": {"r²SCAN+rVV10": 0.57, "PBEsol": 0.52, "RPBE": 0.46}, "added against the step": {"r²SCAN+rVV10": -0.4, "PBEsol": -0.35}, "added on the terrace": {"r²SCAN+rVV10": 0.35, "PBEsol": 0.41, "RPBE": 0.3}}, "lowest_at_the_step": {"r²SCAN+rVV10": "in the edge", "PBEsol": "in the edge", "RPBE": "in the edge"}, "check_of_the_k_mesh": "On the relaxations' mesh, which is about 1.5 times as coarse each way, PBEsol's binding changes by -64 meV (13%), and its energies relative to the terrace by up to 94 meV.", "log10_of_the_ratio_of_the_best_step_site's_occupancy_to_the_best_terrace_site's": {"25 °C": {"r²SCAN+rVV10": 8.3, "PBEsol": 8.0, "RPBE": 6.9}, "200 °C": {"r²SCAN+rVV10": 5.2, "PBEsol": 5.1, "RPBE": 4.3}, "400 °C": {"r²SCAN+rVV10": 3.7, "PBEsol": 3.6, "RPBE": 3.1}}, "change_in_the_step's_energy_at_this_coverage_meV_per_ang": {"r²SCAN+rVV10": -65, "PBEsol": -63, "RPBE": -52}, "clean_step_energy_from_thicker_slabs_meV_per_ang": {"r²SCAN+rVV10": 132, "PBEsol": 125, "RPBE": 91}, "sites": [{"site": 1, "place": "in the terrace", "nearest_atoms": "6 Cu of the terrace at 2.72 to 2.73 Å", "above_the_terrace's_plane_ang": 0.9, "energy_relative_to_that_in_the_terrace_eV": {"r²SCAN+rVV10": 0.0, "PBEsol": 0.0, "RPBE": 0.0}, "neighbours_from_the_guest_ang": ["Cu -1.28 -2.21 -0.94", "Cu 1.28 -2.21 -0.94", "Cu 2.56 0.00 -0.94", "Cu -2.56 0.00 -0.94", "Cu -1.28 2.21 -0.96", "Cu 1.28 2.21 -0.96", "Cu 0.00 1.42 -2.96", "Cu -1.25 -0.73 -2.96", "Cu 1.25 -0.73 -2.96"]}, {"site": 2, "place": "in the edge", "nearest_atoms": "2 Cu of the edge at 2.65 Å, 1 Cu of the foot at 2.77 Å, 2 Cu of the terrace at 2.79 Å and 2 Cu beneath the surface at 2.94 Å", "beyond_the_edge_ang": 0.19, "above_the_edge_ang": 0.4, "energy_relative_to_that_in_the_terrace_eV": {"r²SCAN+rVV10": -0.49, "PBEsol": -0.47, "RPBE": -0.41}, "change_in_the_work_function_eV": {"PBEsol": -0.12}, "neighbours_from_the_guest_ang": ["Cu 2.58 -0.32 -0.53", "Cu -2.58 -0.32 -0.53", "Cu 0.00 1.32 -2.43", "Cu 1.26 -2.44 -0.46", "Cu -1.26 -2.44 -0.46", "Cu 1.24 -0.89 -2.51", "Cu -1.24 -0.89 -2.51"]}, {"site": 3, "place": "in the foot", "nearest_atoms": "1 Cu of the edge at 2.50 Å, 2 Cu of the terrace at 2.62 Å and 2 Cu of the foot at 2.84 Å", "beyond_the_edge_ang": 1.9, "above_the_edge_ang": -0.79, "energy_relative_to_that_in_the_terrace_eV": {"r²SCAN+rVV10": 0.57, "PBEsol": 0.52, "RPBE": 0.46}, "neighbours_from_the_guest_ang": ["Cu 0.00 -2.33 0.92", "Cu 1.31 1.83 -1.35", "Cu -1.31 1.83 -1.35", "Cu 2.52 -0.40 -1.23", "Cu -2.52 -0.40 -1.23", "Cu 1.24 -2.59 -1.29", "Cu -1.24 -2.59 -1.29"]}, {"site": 4, "place": "added against the step", "nearest_atoms": "2 Cu of the edge at 2.69 Å, 1 Cu of the terrace at 2.69 Å and 2 Cu of the foot at 2.73 Å", "beyond_the_edge_ang": 2.25, "above_the_edge_ang": 0.22, "energy_relative_to_that_in_the_terrace_eV": {"r²SCAN+rVV10": -0.4, "PBEsol": -0.35}, "change_in_the_work_function_eV": {"PBEsol": -0.13}, "neighbours_from_the_guest_ang": ["Cu 1.28 -2.35 -0.30", "Cu -1.28 -2.35 -0.30", "Cu 0.00 1.44 -2.28", "Cu 1.31 -0.76 -2.28", "Cu -1.31 -0.76 -2.28"]}, {"site": 5, "place": "added on the terrace, in an fcc hollow", "nearest_atoms": "3 Cu of the terrace at 2.59 to 2.60 Å", "above_the_terrace's_plane_ang": 2.04, "energy_relative_to_that_in_the_terrace_eV": {"r²SCAN+rVV10": 0.35, "PBEsol": 0.41, "RPBE": 0.3}, "neighbours_from_the_guest_ang": ["Cu -1.32 -0.74 -2.10", "Cu 1.32 -0.74 -2.10", "Cu 0.00 1.53 -2.10"]}, {"site": 6, "place": "added on the terrace, in an hcp hollow", "nearest_atoms": "3 Cu of the terrace at 2.59 to 2.60 Å", "above_the_terrace's_plane_ang": 2.05, "energy_above_this_place's_lowest_in_the_relaxations_eV": {"PBEsol": 0.03}}], "clean_slab_in_PBEsol": {"work_function_eV": 4.79, "atom_of_the_terrace": {"neighbours_within_3.0_ang": 9, "filled_d_states'_centre_relative_to_the_Fermi_level_eV": -2.6}, "atom_of_the_foot": {"neighbours_within_3.0_ang": 10, "filled_d_states'_centre_relative_to_the_Fermi_level_eV": -2.67}, "atom_of_the_edge": {"neighbours_within_3.0_ang": 7, "filled_d_states'_centre_relative_to_the_Fermi_level_eV": -2.42}}, "bulk_lattices_ang": {"r²SCAN+rVV10": {"a": 3.571}, "PBEsol": {"a": 3.57}, "RPBE": {"a": 3.677}}, "run_times": ["r²SCAN+rVV10 fit of a bulk lattice, in VASP (1 atoms): 269 s on 16 vCPUs (AMD EPYC).", "PBEsol fit of a bulk lattice, in VASP (1 atoms): 50 s on 16 vCPUs (AMD EPYC).", "RPBE fit of a bulk lattice, in VASP (1 atoms): 55 s on 16 vCPUs (AMD EPYC).", "PBEsol relaxation of a slab, in VASP (28 atoms): 550 s on 16 vCPUs (AMD EPYC).", "PBEsol relaxation of a slab, in VASP, 6 runs (84 to 85 atoms): 771 to 4,275 s each on 32 vCPUs (AMD EPYC, Intel Xeon).", "PBEsol single point of a slab, in VASP, 7 runs (84 to 85 atoms): 704 to 1,104 s each on 32 vCPUs (AMD EPYC, Intel Xeon).", "r²SCAN+rVV10 single point of a slab, in VASP, 5 runs (84 to 85 atoms): 1,332 to 2,298 s each on 32 vCPUs (AMD EPYC, Intel Xeon).", "RPBE single point of a slab, in VASP, 5 runs (84 to 85 atoms): 1,012 to 1,879 s each on 32 vCPUs (AMD EPYC, Intel Xeon)."]}